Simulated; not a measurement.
{"formula": "SrTiSi3O9", "space_group": "P-6c2", "property": "orbital make-up of the electronic states", "method": {"name": "r²SCAN, with Löwdin's projections of the states", "program": "our DFT code", "known_error": "In our tests on 61 crystals, our DFT code and VASP agreed within 0.05 eV on a centre and 1 point on a share nine times in ten, but another choice of orbitals often changes a share by 10 to 60% of itself, and typically moves a centre by 0.1 eV, or by 0.3 for an early metal's d and 0.7 for a metal's p."}, "notes": ["Our DFT code projects the states on free atoms' orbitals, made orthogonal by Löwdin's method, and our own script averages over energy, so counts and shares are approximate.", "A shell's centre is the mean energy of the middle 80% of its filled states, over all its element's atoms, and its marks are the means around their 10% and 90% points. Its count includes its share of the bonds, so a formally empty shell has one too.", "What a shell has below the lowest energy that is counted, as in the 2s bands of N, O and F, is left out, so its count can be short.", "Energies are from the valence-band top, and states are counted down to −12 eV. A shell may have gaps between its marks, so its centre is a mean and needn't be a level. Weight in a distant band can pull a mark far out, and the centre too.", "The shares of the highest filled and the lowest empty state are means over any states that are degenerate with them. Those within 0.3 eV can differ, since a flatter band nearby can outweigh that state.", "The rest of the states lies in shells that aren't named, such as most elements' outer s, or in no orbital, as between the atoms. Most metals' empty p shells aren't projected on, so their neighbours' counts and shares take in part of that weight.", "The empty d shell of Sr is projected on for the shares, and not for the counts.", "The d shell of Sr is wide enough to take in part of the neighbours' states, so its weight in the filled states can be too high.", "The remaining notes are on the crystal's structure and ground state.", "In a wide-gap oxide of Ti, V, Nb, Ta, Mo or W, the gap in r²SCAN is typically 0 to 15% below the measured edge of absorption, by our tests."], "structure": {"cell": {"a": 6.515, "c": 9.82}, "sites": [["Sr", "2a", 0, 0, 0], ["Ti", "2c", "1/3", "2/3", 0], ["Si", "6k", 0.4383, 0.0429, 0.25], ["O", "6k", 0.4104, 0.2791, 0.25], ["O", "12l", 0.0978, 0.4086, 0.1124]], "relaxed_in": "r²SCAN", "starting_structure": "a guess, made by putting other elements into a known structure and scaling its cell"}, "values": {"filled_shells": {"Ti 3d": {"electrons_per_atom": 1.9, "centre_eV": -3.38, "lower_mark_eV": -5.2, "upper_mark_eV": -1.3}, "Si 3p": {"electrons_per_atom": 0.9, "centre_eV": -4.43, "lower_mark_eV": -6.6, "upper_mark_eV": -2.0}, "O 2p": {"electrons_per_atom": 5.1, "centre_eV": -2.64, "lower_mark_eV": -5.8, "upper_mark_eV": -0.7}}, "shares_within_0.3_eV_of_the_valence_band_top_percent": {"O 2p": 98, "Ti 3d": 1, "the rest": 1}, "shares_within_0.3_eV_of_the_conduction_band_bottom_percent": {"Ti 3d": 83, "O 2p": 12, "Si 3p": 2, "Sr 4d": 1, "the rest": 3}, "shares_of_the_highest_filled_state_percent": {"O 2p": 99, "the rest": 1}, "shares_of_the_lowest_empty_state_percent": {"Ti 3d": 85, "O 2p": 8, "Si 3p": 2, "Sr 4d": 1, "the rest": 5}}, "ground_state": {"method": "r²SCAN", "program": "our DFT code", "energy_above_hull_meV_per_atom": 8, "magnetic_order": "none"}, "run_times": {"this_property": ["Our DFT code, r²SCAN single point with density of states, 2 runs (28 atoms, 75 k-points, 600-point k-mesh for the density of states): 34 to 41 s each on 16 vCPUs (AMD EPYC).", "Of these, the runs added for the analysis of the shells (methods run: r²SCAN) used 11 vCPU-minutes.", "Of these, the runs added for the analysis of the band edges (methods run: r²SCAN) used 9.1 vCPU-minutes.", "A calculation may also rest on runs that weren't added for it."]}}